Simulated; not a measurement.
{"formula": "AcMgH5", "space_group": "Cmcm", "property": "elastic stiffness", "method": {"name": "r²SCAN, from the stresses under small strains with the atoms relaxed, at 0 K", "program": "dft", "known_error": "In our tests of r²SCAN on semiconductors and insulators without moments, the bulk modulus was typically 6% from the measured one (167 crystals), and the shear modulus 4%, mostly too high (57)."}, "notes": ["The values leave out spin–orbit coupling.", "The remaining notes are on the crystal's structure and ground state.", "The gap in r²SCAN is typically 20 to 30% too narrow, by our tests."], "caution": "Some of these results are doubtful; see the notes after them.", "structure": {"cell": {"a": 4.575, "b": 12.958, "c": 5.103}, "sites": [["Ac", "4c", 0, 0.1474, 0.25], ["Mg", "4c", 0, 0.4265, 0.25], ["H", "4c", 0, 0.8527, 0.25], ["H", "8e", 0.2442, 0, 0], ["H", "8f", 0, 0.3203, 0.51]], "relaxed_in": "r²SCAN", "starting_structure": "a guess, made by putting other elements into another crystal's structure, and relaxing or resizing it with learned potentials"}, "values": {"bulk_modulus_GPa": null, "shear_modulus_GPa": null, "young_modulus_GPa": null, "poisson_ratio": null, "elastically_stable": null, "elastic_constants_GPa": null, "density_g_per_cm3": 5.63}, "ground_state": {"method": "r²SCAN", "program": "dft", "energy_above_hull_meV_per_atom": 5, "magnetic_order": "none"}, "notes_on_the_results": {"notes": ["A strain of about 1% moves atoms by up to 0.49 Å, and that cell ends about 4 meV per atom below the relaxed crystal. So the crystal is unstable, or only a small barrier keeps it from a lower structure, and there are no reliable elastic constants. Atoms of the site H1, counting that element's sites in the structure's order, move furthest, one of them roughly along a, under the strain ε₃ = −1%, ε₆ = +1.5% (x along a and y in the plane of a and b).", "A linear fit to the stresses all the same gives, in GPa, C₁₁ = 115, C₁₂ = 17.7, C₁₃ = 39.4, C₂₂ = 145, C₂₃ = 25.0, C₃₃ = 159, C₄₄ = 53.6, C₅₅ = 52.6, C₆₆ = −89.4 (atoms relaxed under strains of about 1%, x along a and y in the plane of a and b). By those the crystal would be mechanically unstable, but such a fit can't show that it is. These numbers may be far off, and don't count as results.", "That fit includes the lower structure's stress, so its numbers aren't this crystal's."]}, "run_times": {"this_property": ["r²SCAN relaxation in a fixed cell for the elastic constants, 6 runs (14 atoms, 144 k-points): from 9 s (5 steps) to 49 s (11 steps) on 16 vCPUs, summing to 2.6 min."]}}